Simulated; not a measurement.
{"material": "I4₁/amd Mo₂N(001) on P4/nmm LaOF(001)", "family": "metals on semiconductors and insulators", "design": {"substrate": "LaOF", "film": "Mo2N", "fit": 1}, "method": "One abrupt interface between two stoichiometric slabs in vacuum, at 0 K, with the film strained to the substrate. Indices are on the axes of each space group's standard setting. Each crystal was relaxed beforehand in r²SCAN+rVV10 in VASP. The learned potential PET-MAD ranked its faces and endings, and with D3 chose the arrangement, and but for magnetic metals and some other magnets set the film's thinning and inner displacements and each slab's far face, which DFT holds as they are. r²SCAN+rVV10 in our DFT code (PAW, 480 eV, dipole correction) relaxed up to 6 Å on each side of the interface, and the same atoms of each slab alone, for up to three pairs of endings. The values are those of the pair with the highest work of separation less the cost of its two cuts, which is the potential's less what the bare slabs gain in DFT. Band edges are those of the unstrained bulk crystals in HSE06, plus any spin–orbit shift from r²SCAN in VASP, lined up by the atoms' potentials in each slab's middle, and followed to the interface along any field there.", "check_against_measurements": {"summary": "The barriers were compared with published measurements on 249 pairs, whatever face was measured and with a pair's two barriers related by its measured gap, and were 0.45 eV off for electrons and 0.53 for holes (root mean square), with the largest misses on wide gaps. Their differences between two substrates under one metal beat predicting none, though for electrons only narrowly without the gaps of over 5 eV, but those between two metals on one substrate didn't: they were 0.44 eV off against 0.38, though 70% of those measured at 0.2 eV or more had the right sign. The works were compared with those of 62 pairs, mostly from liquid drops on ceramics or glass and then raised by 28% (the median by which the solid metals' calculated surface energies exceed their liquids' measured surface tensions), and were 0.76 J/m² too high on average, most of all on nitrides, SiC and diamond, and their differences were worse than predicting none (1.04 against 0.54 J/m²). The dipole is unchecked. Where two metals' barriers were calculated to differ by 0.65 eV or more, the measured difference was typically a third of that, so a ranking of metals is the calculation's, and may not hold in real contacts. The 25 electron barriers that were calculated at 0.6 eV or less, with 1.5 eV or more for holes, were 0.5 eV too low on average. About a fifth of the library was added after this comparison: most of its magnets, ordered alloys and semimetals, every crystal of over 24 atoms, and those with Pr, Nd or a noble gas. Eleven electron barriers with those metals, seven of them Cr's, were then 0.77 eV off, or 0.43 without Cr on BN, which was 2.2 eV too low. Three more were stopped unfinished.", "properties": {"electron barrier": {"bar": "missed, with an error in a change of substrate of 0.63 eV, against a bar of 0.40 and 1.31 for predicting no change", "least_change_taken_as_resolved": "0.65 eV"}, "hole barrier": {"bar": "missed, with an error in a change of substrate of 0.80 eV, against a bar of 0.40 and 1.71 for predicting no change", "least_change_taken_as_resolved": "0.8 eV"}}, "failed": {"a barrier's change between two metals on one substrate": "an error of 0.44 eV, against a bar of 0.40 and 0.38 for predicting no change", "work of separation": "an error in a change of 1.04 J/m², against a bar of 0.45 and 0.54 for predicting no change"}}, "known_limit": "Against measurements of liquid metals on crystals with a gap, this method's works of separation did worse than predicting no change. They are those of ideal, clean faces, and can be many times the measured ones, above all on diamond, SiC and nitrides.", "warnings": ["Nothing tests how far the two crystals would react in time, or whether this interface could be grown. Other faces, endings or oxygen contents can give very different values."], "caution": "Some of these results are doubtful; see the notes after them.", "substrate": {"formula": "LaOF", "space_group": "P4/nmm", "lattice_lengths_A": [4.059, 4.059, 5.797], "face": "(001)", "cells_in_the_ending": 1, "outer_planes_before_relaxing": "F, La at 1.6 Å, O₂ at 2.9 Å (the cut goes through a plane of F₂, and leaves it partly filled, with F)", "on_the_relaxed_bare_face": "each element's outermost atom lies at a depth of 0.0 Å for F, 1.3 Å for La and 2.5 Å for O", "hse06_gap_eV": 6.39, "r2scan_rvv10_gap_without_spin_orbit_coupling_eV": 5.02, "spin_orbit_coupling_included": true, "bare_ionisation_energy_eV": 7.66, "bare_electron_affinity_eV": 1.27}, "film": {"formula": "Mo2N", "space_group": "I4_1/amd", "lattice_lengths_A": [4.255, 4.255, 7.913], "face": "(001)", "cells_in_the_ending": 1, "outer_planes_before_relaxing": "Mo₂N, Mo₂N at 2.1 Å", "on_the_relaxed_bare_face": "each element's outermost atom lies at a depth of 0.0 Å for N and 0.4 Å for Mo", "note": "The lattice lengths are the unstrained crystal's, and the bare levels the strained film's.", "bare_work_function_eV": 3.82}, "fit": "1 cell of Mo₂N(001) on 1 of LaOF(001), with [010] along [100], in 16.5 Å² and 42 atoms; the film is strained by −4.6% and −4.6% in the plane and +7.4% along its normal", "values": {"electron_barrier_eV": 2.63, "hole_barrier_eV": 3.76, "work_of_separation_J_per_m2": 1.19, "shortest_distance_across_A": 2.15, "interface_dipole_eV": -0.07}, "standard_errors": {}, "definitions": {"electron_barrier_eV": "The substrate's conduction edge less the Fermi level.", "hole_barrier_eV": "The Fermi level less the substrate's valence edge.", "work_of_separation_J_per_m2": "The energy to part the interface into two relaxed slabs, with the film still strained.", "shortest_distance_across_A": "The shortest distance between an atom of the substrate and one of the film.", "interface_dipole_eV": "How far joining raises the film's levels against the substrate's, from where a common vacuum level puts them."}, "search": ["the learned potential PET-MAD, with D3's dispersion, relaxed 32 placings, and has a work of separation of 1.20 J/m² for this one", "LaOF ends, before relaxing and in one cell of its face, in F, La at 1.6 Å, O₂ at 2.9 Å (the cut goes through a plane of F₂, and leaves it partly filled, with F)", "Mo₂N ends, before relaxing and in one cell of its face, in Mo₂N, Mo₂N at 2.1 Å"], "other_endings": [], "bonding": "shortest distance across 2.15 Å (Mo–F, the film's atom first); contacts within 1.17 times their covalent radii and 0.7 Å of both atoms' shortest: Mo–F 6.1 per nm² at 2.15 Å, N–La 6.1 per nm² at 3.07 Å, Mo–La 6.1 per nm² at 3.54 Å", "structure": {"cell_A": [[4.059, 0.0, 0.0], [0.0, 4.059, 0.0], [0.0, 0.0, 50.4]], "symbols": "F La O O La F F La O O La F F La O O La F F La O O La F Mo N Mo Mo N Mo Mo N Mo Mo N Mo Mo N Mo Mo N Mo", "substrate_atoms": 24, "positions_from_the_learned_potential_A": [[0.03, 4.06, 7.6], [4.06, 2.02, 8.96], [4.06, 0.0, 10.35], [2.03, 2.03, 10.11], [2.02, 4.06, 11.49], [0.0, 0.0, 13.15], [2.03, 2.03, 13.15], [0.0, 2.03, 14.8], [0.0, 0.0, 16.05], [2.03, 2.03, 16.05], [2.03, 0.0, 17.31], [0.0, 0.0, 18.95], [2.03, 2.03, 18.95], [0.0, 2.03, 20.59], [0.0, 0.0, 21.85], [2.03, 2.03, 21.85], [2.03, 0.0, 23.1], [0.0, 0.0, 24.75], [2.03, 2.03, 24.75], [0.0, 2.04, 26.38], [0.02, 0.0, 27.7], [2.01, 2.03, 27.6], [2.09, 0.01, 28.87], [3.3, 2.04, 29.98], [2.76, 0.02, 42.4], [2.76, 2.04, 42.8], [0.73, 2.05, 42.42], [0.73, 0.01, 40.62], [2.76, 0.02, 40.35], [2.76, 2.04, 40.49], [0.73, 2.05, 38.25], [0.73, 0.02, 38.47], [2.76, 0.02, 38.19], [2.76, 2.05, 36.36], [0.73, 2.05, 36.09], [0.73, 0.02, 36.32], [2.75, 0.02, 34.02], [2.76, 2.05, 34.23], [0.74, 2.05, 33.92], [0.69, 0.02, 32.2], [2.7, 0.02, 31.77], [2.85, 2.05, 32.08]], "relaxed_positions_A": [[0.03, 4.06, 7.6], [4.06, 2.02, 8.96], [4.06, 0.0, 10.35], [2.03, 2.03, 10.11], [2.02, 4.06, 11.49], [0.0, 0.0, 13.15], [2.03, 2.03, 13.15], [0.0, 2.03, 14.8], [0.0, 0.0, 16.05], [2.03, 2.03, 16.05], [2.03, 0.0, 17.31], [0.0, 0.0, 18.95], [2.03, 2.03, 18.95], [0.0, 2.03, 20.59], [0.0, 0.0, 21.85], [2.03, 2.03, 21.85], [2.03, 0.0, 23.1], [0.0, 0.0, 24.75], [2.03, 2.03, 24.75], [-0.01, 2.03, 26.39], [0.0, 0.0, 27.71], [2.0, 2.03, 27.59], [2.08, 0.0, 28.9], [3.24, 2.03, 29.96], [2.93, -0.0, 42.4], [2.93, 2.03, 42.8], [0.9, 2.03, 42.42], [0.9, -0.0, 40.63], [2.93, -0.0, 40.35], [2.93, 2.03, 40.5], [0.9, 2.03, 38.26], [0.9, 0.0, 38.47], [2.93, 0.0, 38.2], [2.94, 2.03, 36.4], [0.91, 2.03, 36.07], [0.91, 0.0, 36.33], [2.95, 0.0, 34.04], [2.95, 2.03, 34.26], [0.93, 2.03, 33.91], [0.92, 0.0, 32.24], [2.95, 0.0, 31.84], [2.98, 2.03, 32.1]], "largest_force_eV_per_A": 0.06}, "notes_on_the_results": {"warnings": ["LaOF's bare levels, and so the dipole, are those of its partly filled plane, and may be far from a real surface's. So may the line-up, where the crystals hardly bond.", "The joined cell has rearranged, moving an atom of F in LaOF by 1.3 Å, and another search could end elsewhere."]}, "run_times": ["structure search with the learned potential PET-MAD and D3 (42 atoms): 82 s on 16 vCPUs (AMD EPYC).", "r²SCAN+rVV10 potentials and edges of a bulk crystal in our DFT code (6 atoms): 4 s on 16 vCPUs (AMD EPYC).", "HSE06 band edges of a bulk crystal in our DFT code (6 atoms): 8 s on 16 vCPUs (AMD EPYC).", "r²SCAN+rVV10 relaxation of a slab in our DFT code, 3 runs (18 to 42 atoms): 23 to 103 s each on 16 vCPUs (AMD EPYC).", "r²SCAN+rVV10 single point of a slab in our DFT code, 3 runs (18 to 42 atoms): 18 to 69 s each on 16 vCPUs (AMD EPYC, Intel Xeon)."]}